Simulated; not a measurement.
{"material": "I4₁/a CaWO₄(001) on R-3m B₆O(01-12)", "family": "junctions of semiconductors and insulators", "design": {"substrate": "B6O", "film": "CaWO4", "fit": 1}, "method": "One abrupt interface between two stoichiometric slabs in vacuum, at 0 K, with the film strained to the substrate. Indices are on the axes of each space group's standard setting. Each crystal was relaxed beforehand in r²SCAN+rVV10 in VASP. The learned potential PET-MAD ranked its faces and endings, and with D3 chose the arrangement, and but for magnetic metals and some other magnets set the film's thinning and inner displacements and each slab's far face, which DFT holds as they are. r²SCAN+rVV10 in our DFT code (PAW, 480 eV, dipole correction) relaxed up to 6 Å on each side of the interface, and the same atoms of each slab alone, for up to three pairs of endings. The values are those of the pair with the highest work of separation less the cost of its two cuts, which is the potential's less what the bare slabs gain in DFT. Band edges are those of the unstrained bulk crystals in HSE06, plus any spin–orbit shift from r²SCAN in VASP, lined up by the atoms' potentials in each slab's middle, and followed to the interface along any field there.", "check_against_measurements": {"summary": "The valence offsets were compared with published measurements on 103 pairs, whatever face was measured, and the conduction offsets on 40, many of them derived from measured gaps. They were 0.91 and 0.93 eV off (root mean square). Half of the valence offsets were within 0.38 eV, but 19 missed by over 1 eV, and the worst by 3.9 eV. Sorted afterwards, those with a face that is said to be made neutral by a partly filled plane, or with a warning of a field, did no better than predicting no change, and those with a gap of over 6 eV were about 1.2 eV off. The work and the dipole are unchecked. About a fifth of the library was added after this comparison: most of its magnets, ordered alloys and semimetals, every crystal of over 24 atoms, and those with Pr, Nd or a noble gas.", "properties": {"valence offset": {"bar": "missed, with a mean error in a change of 0.92 eV, against a bar of 0.35 and 1.76 for predicting no change", "least_change_taken_as_resolved": "0.95 eV"}, "conduction offset": {"bar": "missed, with a mean error in a change of 0.70 eV, against a bar of 0.35 and 1.42 for predicting no change", "least_change_taken_as_resolved": "0.95 eV"}}}, "known_limit": "Our DFT code often warns that a k-mesh, which is shifted off Γ, lacks the crystal's symmetry. For 107 bulk crystals with that warning, the HSE06 gaps were within 0.1 eV of VASP's. Its effect on the slabs is untested.", "warnings": ["Nothing tests how far the two crystals would react in time, or whether this interface could be grown. Other faces, endings or oxygen contents can give very different values."], "substrate": {"formula": "B6O", "space_group": "R-3m", "lattice_lengths_A": [5.373, 5.373, 12.259], "face": "(01-12)", "cells_in_the_ending": 1, "outer_planes_before_relaxing": "B₃, O at 0.6 Å, B₂ at 1.0 Å, B₂ at 1.5 Å", "on_the_relaxed_bare_face": "each element's outermost atom lies at a depth of 0.0 Å for B and 0.5 Å for O", "hse06_gap_eV": 2.8, "r2scan_rvv10_gap_without_spin_orbit_coupling_eV": 2.11, "spin_orbit_coupling_included": false, "bare_ionisation_energy_eV": 6.37, "bare_electron_affinity_eV": 3.56}, "film": {"formula": "CaWO4", "space_group": "I4_1/a", "lattice_lengths_A": [5.222, 5.222, 11.258], "face": "(001)", "cells_in_the_ending": 1, "outer_planes_before_relaxing": "O₂, CaW at 1.0 Å, O₂ at 2.0 Å, O₂ at 2.8 Å", "on_the_relaxed_bare_face": "each element's outermost atom lies at a depth of 0.0 Å for O, 1.0 Å for W and 1.0 Å for Ca", "note": "The lattice lengths are the unstrained crystal's, and the bare levels the strained film's.", "hse06_gap_eV": 5.58, "r2scan_rvv10_gap_without_spin_orbit_coupling_eV": 4.54, "spin_orbit_coupling_included": true, "bare_ionisation_energy_eV": 8.71, "bare_electron_affinity_eV": 3.13}, "fit": "1 cell of CaWO₄(001) on 1 of B₆O(01-12), with [010] along [01-1-1], in 27.6 Å² and 112 atoms; the film is strained by +2.9% and −1.8% in the plane and −0.7% along its normal", "values": {"valence_offset_eV": -3.99, "conduction_offset_eV": -1.21, "work_of_separation_J_per_m2": 2.19, "shortest_distance_across_A": 1.46, "interface_dipole_eV": -1.65, "alignment": "staggered (type II), with the lower conduction edge in CaWO₄ and the higher valence edge in B₆O"}, "standard_errors": {}, "definitions": {"valence_offset_eV": "The film's valence edge less the substrate's.", "conduction_offset_eV": "The film's conduction edge less the substrate's.", "work_of_separation_J_per_m2": "The energy to part the interface into two relaxed slabs, with the film still strained.", "shortest_distance_across_A": "The shortest distance between an atom of the substrate and one of the film.", "interface_dipole_eV": "How far joining raises the film's levels against the substrate's, from where a common vacuum level puts them."}, "search": ["the learned potential PET-MAD, with D3's dispersion, relaxed 32 placings, and has a work of separation of 2.85 J/m² for this one", "B₆O ends, before relaxing and in one cell of its face, in B₃, O at 0.6 Å, B₂ at 1.0 Å, B₂ at 1.5 Å", "CaWO₄ ends, before relaxing and in one cell of its face, in O₂, CaW at 1.0 Å, O₂ at 2.0 Å, O₂ at 2.8 Å"], "other_endings": [], "bonding": "shortest distance across 1.46 Å (O–B, the film's atom first); contacts within 1.17 times their covalent radii and 0.7 Å of both atoms' shortest: O–B 7.3 per nm² at 1.46–1.47 Å, W–O 3.6 per nm² at 2.46 Å, W–B 3.6 per nm² at 2.50 Å", "structure": {"cell_A": [[5.13, 0.0, 0.0], [0.0, 5.373, 0.0], [0.0, 0.0, 51.2]], "symbols": "B B B O B B B B B B O B B B B B B O B B B B B B O B B B B B B O B B B B B B O B B B B B B O B B B B B B O B B B B B B O B B B B B B O B B B O O Ca W O O O O Ca W O O O O Ca W O O O O Ca W O O O O Ca W O O O O Ca W O O O O Ca W O O", "substrate_atoms": 70, "positions_from_the_learned_potential_A": [[0.87, 2.69, 6.81], [2.25, 1.88, 7.07], [2.25, 3.5, 7.07], [0.12, 0.0, 7.38], [0.74, 1.2, 7.73], [0.74, 4.17, 7.73], [3.31, 2.69, 8.17], [4.96, 2.69, 8.2], [2.32, 4.12, 8.67], [2.32, 1.25, 8.67], [2.94, 0.0, 9.12], [0.78, 3.56, 9.44], [0.78, 1.81, 9.43], [2.29, 2.69, 9.68], [3.66, 0.0, 10.42], [0.05, 4.48, 10.65], [0.05, 0.9, 10.65], [3.0, 2.69, 11.0], [3.64, 3.96, 11.44], [3.64, 1.41, 11.44], [0.98, 0.0, 11.88], [2.67, 0.0, 11.91], [0.01, 1.41, 12.35], [0.01, 3.96, 12.35], [0.63, 2.69, 12.8], [3.6, 0.89, 13.14], [3.6, 4.48, 13.14], [5.11, 0.0, 13.39], [1.34, 2.69, 14.11], [2.86, 1.8, 14.35], [2.86, 3.58, 14.35], [0.69, 0.0, 14.7], [1.32, 1.27, 15.14], [1.32, 4.1, 15.14], [3.79, 2.69, 15.58], [0.35, 2.69, 15.62], [2.82, 4.1, 16.05], [2.82, 1.27, 16.05], [3.44, 0.0, 16.5], [1.28, 3.58, 16.84], [1.28, 1.8, 16.84], [2.8, 2.69, 17.09], [4.15, 0.0, 17.81], [0.54, 4.48, 18.06], [0.54, 0.89, 18.06], [3.51, 2.69, 18.4], [4.13, 3.96, 18.85], [4.13, 1.41, 18.85], [1.47, 0.0, 19.29], [3.16, 0.0, 19.32], [0.5, 1.41, 19.76], [0.5, 3.96, 19.76], [1.13, 2.69, 20.2], [4.09, 0.89, 20.54], [4.09, 4.48, 20.54], [0.47, 5.37, 20.79], [1.84, 2.69, 21.51], [3.34, 1.8, 21.73], [3.35, 3.58, 21.76], [1.18, 5.36, 22.1], [1.8, 1.27, 22.54], [1.84, 4.1, 22.54], [4.28, 2.68, 22.94], [0.84, 2.68, 23.01], [3.39, 4.13, 23.47], [3.29, 1.2, 23.41], [3.97, 0.02, 23.88], [1.78, 3.58, 24.24], [1.7, 1.76, 24.25], [3.4, 2.56, 24.46], [1.28, 2.36, 44.39], [3.56, 4.17, 44.39], [4.99, 0.58, 43.39], [2.42, 3.26, 43.4], [1.51, 4.57, 42.51], [3.35, 1.96, 42.52], [0.74, 2.0, 41.62], [4.12, 4.53, 41.62], [2.43, 0.58, 40.67], [5.0, 3.27, 40.69], [1.11, 4.08, 39.7], [3.76, 2.45, 39.7], [3.79, 5.11, 38.82], [1.08, 1.42, 38.82], [2.43, 3.27, 37.85], [4.99, 0.58, 37.81], [4.13, 1.83, 36.85], [0.72, 4.71, 36.85], [3.29, 4.7, 36.04], [1.57, 1.84, 36.04], [5.0, 3.27, 35.04], [2.43, 0.58, 35.08], [3.65, 1.42, 34.07], [1.22, 5.11, 34.07], [1.22, 2.42, 33.23], [3.65, 4.11, 33.23], [5.0, 0.58, 32.26], [2.43, 3.27, 32.22], [1.57, 4.52, 31.26], [3.29, 2.02, 31.26], [0.73, 1.93, 30.42], [4.16, 4.64, 30.31], [2.4, 0.6, 29.45], [5.04, 3.27, 29.54], [1.16, 4.01, 28.53], [3.83, 2.43, 28.54], [4.04, 5.06, 26.66], [1.27, 1.2, 27.18], [2.55, 3.27, 26.83], [0.23, 0.62, 25.86], [4.24, 2.19, 25.6], [1.19, 4.43, 25.27]], "relaxed_positions_A": [[0.87, 2.69, 6.81], [2.25, 1.88, 7.07], [2.25, 3.5, 7.07], [0.12, 0.0, 7.38], [0.74, 1.2, 7.73], [0.74, 4.17, 7.73], [3.31, 2.69, 8.17], [4.96, 2.69, 8.2], [2.32, 4.12, 8.67], [2.32, 1.25, 8.67], [2.94, 0.0, 9.12], [0.78, 3.56, 9.44], [0.78, 1.81, 9.43], [2.29, 2.69, 9.68], [3.66, 0.0, 10.42], [0.05, 4.48, 10.65], [0.05, 0.9, 10.65], [3.0, 2.69, 11.0], [3.64, 3.96, 11.44], [3.64, 1.41, 11.44], [0.98, 0.0, 11.88], [2.67, 0.0, 11.91], [0.01, 1.41, 12.35], [0.01, 3.96, 12.35], [0.63, 2.69, 12.8], [3.6, 0.89, 13.14], [3.6, 4.48, 13.14], [5.11, 0.0, 13.39], [1.34, 2.69, 14.11], [2.86, 1.8, 14.35], [2.86, 3.58, 14.35], [0.69, 0.0, 14.7], [1.32, 1.27, 15.14], [1.32, 4.1, 15.14], [3.79, 2.69, 15.58], [0.35, 2.69, 15.62], [2.82, 4.1, 16.05], [2.82, 1.27, 16.05], [3.44, 0.0, 16.5], [1.28, 3.58, 16.84], [1.28, 1.8, 16.84], [2.8, 2.69, 17.09], [4.15, 0.0, 17.81], [0.54, 4.48, 18.06], [0.54, 0.89, 18.06], [3.51, 2.69, 18.4], [4.13, 3.96, 18.85], [4.13, 1.41, 18.85], [1.47, 0.0, 19.29], [3.16, 0.0, 19.32], [0.5, 1.41, 19.76], [0.5, 3.96, 19.76], [1.13, 2.69, 20.21], [4.09, 0.89, 20.54], [4.09, 4.48, 20.55], [0.48, 5.37, 20.8], [1.84, 2.69, 21.52], [3.34, 1.8, 21.75], [3.35, 3.58, 21.78], [1.19, 5.37, 22.1], [1.8, 1.27, 22.56], [1.84, 4.11, 22.57], [4.28, 2.68, 22.97], [0.84, 2.69, 23.03], [3.38, 4.13, 23.52], [3.3, 1.21, 23.44], [3.97, 0.02, 23.94], [1.78, 3.59, 24.26], [1.72, 1.76, 24.26], [3.4, 2.56, 24.48], [1.34, 2.34, 44.3], [3.62, 4.15, 44.31], [5.05, 0.55, 43.31], [2.48, 3.24, 43.31], [1.56, 4.54, 42.43], [3.4, 1.93, 42.44], [0.79, 1.97, 41.53], [4.18, 4.51, 41.54], [2.49, 0.55, 40.59], [5.05, 3.24, 40.61], [1.16, 4.05, 39.62], [3.82, 2.42, 39.62], [3.84, 5.08, 38.74], [1.14, 1.39, 38.73], [2.49, 3.24, 37.77], [5.05, 0.56, 37.73], [4.19, 1.81, 36.76], [0.78, 4.68, 36.76], [3.34, 4.68, 35.96], [1.63, 1.81, 35.96], [5.05, 3.24, 34.96], [2.49, 0.56, 35.0], [3.7, 1.39, 33.99], [1.28, 5.08, 33.98], [1.28, 2.4, 33.15], [3.7, 4.08, 33.14], [5.05, 0.56, 32.17], [2.49, 3.24, 32.13], [1.63, 4.49, 31.17], [3.35, 1.99, 31.17], [0.8, 1.92, 30.39], [4.19, 4.59, 30.31], [2.48, 0.57, 29.26], [5.08, 3.24, 29.51], [1.19, 4.0, 28.49], [3.87, 2.42, 28.51], [4.01, 5.07, 26.75], [1.26, 1.2, 27.21], [2.57, 3.26, 26.79], [0.22, 0.6, 25.89], [4.23, 2.17, 25.63], [1.17, 4.41, 25.31]], "largest_force_eV_per_A": 0.077}, "run_times": ["structure search with the learned potential PET-MAD and D3 (112 atoms): 254 s on 16 vCPUs (AMD EPYC).", "r²SCAN+rVV10 potentials and edges of a bulk crystal in our DFT code, 2 runs (12 to 14 atoms): 4 to 8 s each on 16 vCPUs (AMD EPYC, Intel Xeon).", "HSE06 band edges of a bulk crystal in our DFT code, 2 runs (12 to 14 atoms): 8 to 14 s each on 16 vCPUs (AMD EPYC, Intel Xeon).", "r²SCAN+rVV10 relaxation of a slab in our DFT code, 3 runs (42 to 112 atoms): 82 to 265 s each on 16 vCPUs (Intel Xeon).", "r²SCAN+rVV10 single point of a slab in our DFT code, 3 runs (42 to 112 atoms): 17 to 143 s each on 16 vCPUs (Intel Xeon)."]}